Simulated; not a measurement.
{"property": "segregation of a dopant, solute or vacancy to a planar fault", "host": "AlAs", "host_structure": "zinc-blende", "fault": "intrinsic stacking fault on (1 1 1)", "guest": "As on a site of Al, neutral", "series": ["Guests on sites of Al at the intrinsic stacking fault on (1 1 1) in zinc-blende AlAs"], "definition": "A segregation energy is that of the cell with the guest at a site, less that with it at the reference, 12.7 Å from the fault's middle. A negative one means that the fault binds the guest. The record is for this charge alone, which needn't be the stable one.", "method": "r²SCAN, with plane waves and PAW, in a fixed periodic cell of 192 sites, in which the faults lie 26 Å apart and the guest 13.9 Å from its images. The learned potential PET-MAD, which knows no charge, relaxed 20 starts, with the guest or its neighbours pushed off each site. r²SCAN relaxed every atom, from each ideal site, and from six pushes of the guest or a neighbour, shaken and without symmetry. The plane waves faded out smoothly about a cutoff of 390 eV, with Gaussian smearing of 0.01 eV, and energies are taken to zero width. The k-mesh was 2×2×1, shifted off Γ. The DFT code's search for lower electronic states ran on each final structure, and included magnetic ones. HSE06 and PBEsol repeated the main sites as single points on r²SCAN's structures, at 300 and 300 eV. The structures were scaled by 0.999 for PBEsol, which brings the pure host to that functional's own volume. There is no spin–orbit coupling, and no vibration or temperature. Neighbours are listed out to 3.00 Å, or to 1.22 times the nearest one's distance if that is more.", "known_errors": "No segregation energy has been checked against a measurement. Wider or longer cells moved ten guests' energies by 0.003 eV (3%) on average, and at most by 0.019. A search with about three times the starts, and harder shakes, changed one of 32 cases drawn at random by over 0.01 eV: an interstitial H, by 0.08. None of those guests had a lone pair.", "segregation_energy_on_the_site_nearest_the_fault's_middle_eV": {"r2SCAN": -0.143, "HSE06": -0.139, "PBEsol": -0.15}, "agreement": "The methods agree on the sign. They span 0.011, or 8% of their mean size.", "sites": [{"height_ang": 0.41, "segregation_energy_eV": {"r2SCAN": -0.143, "HSE06": -0.139, "PBEsol": -0.15}, "r2SCAN": {"without_the_guest": {"stacking": "hexagonal", "neighbours_ang": "3 As at 2.461, 1 As at 2.467", "bader_charge_e": 2.11}, "neighbours_ang": "4 As at 2.607", "move_off_the_site_ang": 0.02, "bader_charge_e": 0.25, "gap_on_a_mesh_that_misses_the_band_edges_eV": 1.18}}, {"height_ang": -2.88, "segregation_energy_eV": {"r2SCAN": -0.038, "HSE06": -0.04, "PBEsol": -0.038}, "r2SCAN": {"without_the_guest": {"stacking": "hexagonal", "neighbours_ang": "3 As at 2.461, 1 As at 2.467", "bader_charge_e": 2.11}, "neighbours_ang": "3 As at 2.603, 1 As at 2.624", "move_off_the_site_ang": 0.0, "bader_charge_e": 0.25, "gap_on_a_mesh_that_misses_the_band_edges_eV": 1.08}}, {"height_ang": 3.7, "segregation_energy_eV": {"r2SCAN": -0.077}, "r2SCAN": {"without_the_guest": {"stacking": "cubic", "neighbours_ang": "4 As at 2.459", "bader_charge_e": 2.11}, "neighbours_ang": "1 As at 2.590, 3 As at 2.610", "move_off_the_site_ang": 0.02, "bader_charge_e": 0.25, "gap_on_a_mesh_that_misses_the_band_edges_eV": 1.12}}, {"height_ang": 10.25, "segregation_energy_eV": {"r2SCAN": -0.001}, "r2SCAN": {"without_the_guest": {"stacking": "cubic", "neighbours_ang": "4 As at 2.459", "bader_charge_e": 2.11}, "neighbours_ang": "3 As at 2.604, 1 As at 2.615", "move_off_the_site_ang": 0.0, "bader_charge_e": 0.25, "gap_on_a_mesh_that_misses_the_band_edges_eV": 1.03}}, {"height_ang": -12.72, "role": "the reference", "stands_at_eV": 0.0, "r2SCAN": {"without_the_guest": {"stacking": "cubic", "neighbours_ang": "4 As at 2.459", "bader_charge_e": 2.11}, "neighbours_ang": "3 As at 2.604, 1 As at 2.615", "move_off_the_site_ang": 0.0, "bader_charge_e": 0.25, "gap_on_a_mesh_that_misses_the_band_edges_eV": 1.04}}], "change_in_the_fault's_energy_for_each_percent_of_those_sites_mJ_per_m2": {"about": "It's an estimate for dilute guests spread at random, with no segregation. One part sums the energies on the 3 atomic planes of Al nearest the fault, and is uncertain by about 0.2, from the reference alone. The other is from the fault's own stress, as each per cent changes the lattice by +0.067%, taken as alike along all axes.", "r2SCAN": -2.6, "its_parts": {"from_the_sites": -3.0, "from_the_lattice": 0.3}}, "relaxation_volume_at_the_reference_from_the_cell's_pressure_r2SCAN_ang3": 9.2, "clean_fault_r2SCAN": {"energy_mJ_per_m2": 27.0, "expansion_along_the_normal_ang": 0.024, "volume_for_each_site_ang3": 22.91}, "perfect_crystal_r2SCAN": {"space_group": "F-43m (216)", "unstrained_cell_to_which_the_indices_refer": {"a_ang": 5.679, "b_ang": 5.679, "c_ang": 5.679, "alpha": 90.0, "beta": 90.0, "gamma": 90.0}, "bulk_modulus_at_fixed_shape_and_sites_GPa": 76, "unstrained_gap_eV": 1.81}, "structures_r2SCAN": {"about": "The atoms are those nearest the guest, in Å from it, with z along the fault's normal.", "cell_ang": [[12.047, -6.955, 0.0], [0.0, 13.91, 0.0], [0.0, 0.0, 26.253]], "at_a_height_of_0.41_ang": ["As 0.000 0.000 0.000", "As 0.000 0.000 2.605", "As -2.133 -1.232 -0.852", "As 0.000 2.464 -0.852", "As 2.134 -1.232 -0.852", "Al -2.026 -1.170 -3.300", "Al 2.026 -1.170 -3.300", "Al 0.000 2.340 -3.300", "Al 2.030 3.506 0.021", "Al 4.051 0.005 0.021", "Al -2.021 -3.511 0.021", "Al 2.021 -3.511 0.021", "Al -4.051 0.005 0.021", "Al -2.030 3.506 0.021", "Al -2.029 -1.172 3.314", "Al 0.000 2.343 3.314", "Al 2.030 -1.172 3.314", "As 0.000 0.000 -4.080"], "at_the_reference": ["As 0.000 0.000 0.000", "As 2.124 1.226 -0.876", "As 0.000 -2.452 -0.876", "As -2.124 1.226 -0.876", "As 0.000 0.000 2.615", "Al 2.018 3.505 0.001", "Al 4.044 -0.005 0.001", "Al -2.026 -3.500 0.000", "Al 2.027 -3.500 0.001", "Al -4.044 -0.005 0.000", "Al -2.018 3.505 0.000", "Al -2.028 -1.171 3.304", "Al 2.029 -1.171 3.304", "Al 0.000 2.342 3.304", "Al 2.019 1.166 -3.317", "Al 0.000 -2.332 -3.317", "Al -2.020 1.166 -3.317"]}, "run_times": ["r²SCAN relaxation of the perfect crystal, in the DFT code (2 atoms): 7 s on 8 vCPUs (AMD EPYC).", "r²SCAN relaxation of a fault, with single points of it and of the perfect crystal, in the DFT code (16 atoms): 43 s on 16 vCPUs (AMD EPYC).", "a search of a guest's sites and forms on the learned potential PET-MAD (192 atoms): 91 s on 16 vCPUs (AMD EPYC).", "r²SCAN runs of the wide cell without a guest, in the DFT code, 2 runs (192 atoms): 24 to 117 s each on 16 vCPUs (AMD EPYC).", "r²SCAN relaxation and single point of a guest at one site, in the DFT code, 35 runs (192 atoms): 315 to 2,222 s each on 16 vCPUs (AMD EPYC, Intel Xeon).", "HSE06 single points on r²SCAN's structures, in the DFT code (192 atoms): 52 s on one H100.", "PBEsol search for the perfect crystal's volume, in the DFT code (2 atoms): 4 s on 8 vCPUs (AMD EPYC).", "PBEsol single points on r²SCAN's structures, in the DFT code, 3 runs (192 atoms): 148 to 362 s each on 16 vCPUs (AMD EPYC, Intel Xeon)."]}